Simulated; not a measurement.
{"formula": "Ca5Pt2Ga", "space_group": "I4/mcm", "property": "Bader charges", "method": {"name": "r²SCAN, with Bader's analysis of the density", "program": "our DFT code", "known_error": "In our tests on over 100 crystals, our DFT code's and VASP's mean charges of an element differed by 0.01 e in the median, and by about 0.3 e at most, in perchlorates, where our DFT code's match a calculation with all the electrons."}, "notes": ["A Bader charge is not an oxidation state: in a salt it's usually smaller, and in an alloy it also counts how the atoms share the space.", "Our own script averages the atoms' charges, and gives any maximum of the density on a bond between two like atoms of a non-metal or metalloid to those atoms.", "Electrons between the atoms, as in an electride, count as an atom's unless the density has a maximum there.", "The values leave out spin–orbit coupling."], "values": {"mean_charges_e": {"Ca": 1.29, "Pt": -1.95, "Ga": -2.56}, "mean_basin_volumes_Å3": {"Ca": 16.3, "Pt": 37.5, "Ga": 56.8}}, "structure": {"cell": {"a": 7.743, "c": 14.208}, "sites": [["Ca", "4c", 0, 0, 0], ["Ca", "16l", 0.1718, 0.6718, 0.1377], ["Pt", "8h", 0.3745, 0.8745, 0], ["Ga", "4a", 0, 0, 0.25]], "relaxed_in": "r²SCAN", "starting_structure": "a guess, made by putting other elements into another crystal's structure, and relaxing or resizing it with learned potentials"}, "ground_state": {"method": "r²SCAN", "program": "our DFT code", "energy_above_hull_meV_per_atom": 1, "magnetic_order": "none"}, "run_times": {"this_property": ["Our DFT code, r²SCAN single point with Bader charges (16 atoms, 200 k-points): 41 s on 4 vCPUs (AMD EPYC)."]}}